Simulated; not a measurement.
{"formula": "ThB12H12", "space_group": "Cc", "property": "effective masses", "method": {"name": "r²SCAN without spin–orbit coupling or phonons, as the bare bands' conductivity masses, averaged over each edge's carriers at 300 K", "program": "The DFT code and BoltzTraP2 26.3.1"}, "notes": ["A carrier's mass is the harmonic mean over directions.", "The distance to the next band is the least at one k-point, among the states within 0.1 eV of the edge.", "The moments are held in their order, which a real crystal may have lost at 300 K. Another order, even of nearly the same energy, can halve or double a heavy mass.", "Values are capped at 50 mₑ. A heavier mass is only rough, and the interpolation's noise can make it far too light.", "In reality an actinide's 5f bands are much changed by spin–orbit coupling and by correlation, which are left out, so the figures for any edge that is made of them are only a rough guide.", "Coordinates of k are in the reciprocal axes of the conventional cell.", "The remaining notes are on the crystal's structure and ground state.", "r²SCAN can choose the wrong magnetic order, or give one to a crystal that really has none."], "caution": "Some of these results are doubtful; see the notes after them.", "structure": {"cell": {"a": 7.588, "b": 11.779, "c": 11.042, "beta": 92.76}, "sites": [["Th", "4a", 0, 0.1583, 0], ["B", "4a", 0.0025, 0.2559, 0.2467], ["B", "4a", 0.0907, 0.0885, 0.4881], ["B", "4a", 0.1039, 0.0354, 0.3399], ["B", "4a", 0.1455, 0.234, 0.4891], ["B", "4a", 0.1702, 0.1491, 0.248], ["B", "4a", 0.1971, 0.2717, 0.34], ["B", "4a", 0.2625, 0.1379, 0.3977], ["B", "4a", 0.3314, 0.2917, 0.8399], ["B", "4a", 0.3953, 0.4283, 0.8956], ["B", "4a", 0.4211, 0.3062, 0.9887], ["B", "4a", 0.444, 0.3885, 0.7464], ["B", "4a", 0.488, 0.1903, 0.8963], ["H", "4a", 0.1223, 0.0304, 0.5761], ["H", "4a", 0.145, 0.061, 0.8184], ["H", "4a", 0.1784, 0.2688, 0.8158], ["H", "4a", 0.2125, 0.2751, 0.5793], ["H", "4a", 0.2572, 0.134, 0.1605], ["H", "4a", 0.2873, 0.4988, 0.9198], ["H", "4a", 0.3058, 0.3416, 0.3131], ["H", "4a", 0.3364, 0.295, 0.0757], ["H", "4a", 0.3646, 0.4361, 0.6602], ["H", "4a", 0.4157, 0.1163, 0.4215], ["H", "4a", 0.4534, 0.0943, 0.9168], ["H", "4a", 0.485, 0.1841, 0.6573]], "relaxed_in": "r²SCAN", "starting_structure": "a guess, made by putting other elements into another crystal's structure, and relaxing or resizing it with learned potentials"}, "values": {"electron_mass_mₑ": 4.5, "electron_masses_by_direction_mₑ": {"at 27° from the normal to the bc plane": 3.7, "along b": 4.1, "at 7° from [10−1]": 6.5}, "electron_density_of_states_mass_mₑ": 4.5, "effective_density_of_conduction_states_at_300_K_per_cm3": 2.4e+20, "conduction_bottom_at": "Γ", "distance_to_the_next_conduction_band_of_its_spin_eV": 0.05, "hole_mass_mₑ": 6.6, "hole_masses_by_direction_mₑ": {"along a": 3.9, "along b": 5.4, "normal to the ab plane": "over 50"}, "hole_density_of_states_mass_mₑ": 5.6, "effective_density_of_valence_states_at_300_K_per_cm3": 3.3e+20, "valence_top_at": "zone-boundary point k = (0.5, 0.5, −0.5)", "distance_to_the_next_valence_band_of_its_spin_eV": 0.18}, "ground_state": {"method": "r²SCAN", "program": "dft", "energy_above_hull_meV_per_atom": 16, "magnetic_order": "antiferromagnetic"}, "notes_on_the_results": {"notes": ["Holes, whose edge lies at the zone-boundary point k = (0.5, 0.5, −0.5): 3.90 mₑ along a, 5.42 along b and 68 normal to the ab plane, with a harmonic mean of 6.59. Their density-of-states mass, with all bands and valleys, is 5.57 mₑ. At the edge's own wavevector, the next band of its spin lies 0.33 eV lower. Among the states within 0.1 eV of the edge, that vertical distance falls to about 0.18 eV.", "The gap of these bands, 0.36 eV, is well under HSE06's, 0.93, so their edges may be other states than the real ones, or have other shapes.", "The remaining notes are on the crystal's structure and ground state.", "The crystal's relaxation began in space group P31c with 50 atoms in the primitive cell, and didn't keep that symmetry.", "Against the structure on which the magnetic orders were first compared, the lowest one's relaxation strains the crystal by up to 6.1% and shifts atoms by up to 0.34 Å.", "In r²SCAN, a gap as narrow as this crystal's is often half the real one, or less."], "on_the_method": {"known_error": "We have no test on magnets or on bands as narrow as its electrons' and holes', whose masses depend strongly on the functional, and whose real carriers often hop as small polarons."}}, "run_times": {"this_property": ["r²SCAN single point with band energies, 4 runs (50 atoms, 96 k-points, spin-polarised): from 2.1 min (bands at 294 k-points) to 4.7 min (bands at 320 k-points) on 16 vCPUs, summing to 14 min.", "BoltzTraP2, band interpolation and Boltzmann transport (50 atoms, 14 bands, 316 irreducible k-points): 4 s on 4 vCPUs (Intel Xeon).", "Together these used 3.6 vCPU-hours."]}}